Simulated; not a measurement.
{"series": "Wet etching by HF₂⁻ with NH₄⁺, with 3 further water molecules: Si(SiH₃)–SiH₃, with H or F on the centre", "what_changes": "the number of F groups on the centre", "about": "These values are gathered from the members' own records, and the series may have further members that aren't given here. A pair of members is compared in the methods that have both. The methods disagree on it if two put it in opposite orders, each by more than any stated margin, and it's otherwise too close to tell if one is within that margin. Signs are counted likewise. A percentage is null where the mean size is within the margin. Agreement between methods doesn't show that they're right.", "quantities": [{"quantity": "the free-energy barrier at 25 °C, in kJ/mol, as the largest rise from the separate reactants, their complex or an intermediate", "methods_and_checks": ["Each cluster is a free molecule, whose name gives the bond that breaks after a dash, or as atoms 1 and 2 of its SMILES, and one step's rate isn't a film's etch rate. The functionals' values are def2-TZVPD single points by PySCF 2.15.1, in SMD water unless another continuum is named, on B3LYP-D4's structures, which a learned potential proposed, and with B3LYP-D4's vibrations. Any CCSD(T) is Psi4 1.11's DLPNO, with MP2's correction to the basis limit and ωB97M-V's solvation. The separate reactants are the cluster alone, and the etchant with its waters, each at 1 mol/L but for water, which is pure. Every method's barrier is along the path whose top is the lowest found by ωB97M-V, though it may start from a minimum beside that path, and every method's highest free energy is on that same path, which needn't be the lowest by the other methods. These calculations missed their check against measurements. ωB97M-V's barriers are 13 kJ/mol (17%) off on average for molecules in water, and order 49 of 53 clearly different pairs rightly, but its differences are about as far off as the measured ones are large. Against films' etch rates it's 27 kJ/mol (30%) off for Si, Ge and their compounds, and 44 (54%) too low for metals' oxides. It orders only 24 of 35 clear pairs of films rightly, and wrongly makes nitride faster than silica in dilute HF, and Ge slower than Si in H₂O₂.", "The etchant's parts start together, and the cost of bringing them together from a dilute bath is left out."], "members": [{"member": "SiH₂(SiH₃)–SiH₃", "note": "Associative. Its zero leaves out the coming together of HF₂⁻ and NH₄⁺ from a dilute bath, whose free energy is +11 kJ/mol by ωB97M-V at 1 mol/L, from three waters round each.", "ωB97M-V": 101.5, "PBE0-D3(BJ)": 104.9, "r²SCAN-D4": 106.5, "LC-ωPBE-D3(BJ)": 114.4, "CCSD(T)": 108.9, "ωB97M-V in C-PCM": 105.1}, {"member": "Si(SiH₃)F₂–SiH₃", "note": "Associative. Its zero leaves out the coming together of HF₂⁻ and NH₄⁺ from a dilute bath, whose free energy is +11 kJ/mol by ωB97M-V at 1 mol/L, from three waters round each. Its record lists a doubt.", "ωB97M-V": 62.5, "PBE0-D3(BJ)": 74.2, "r²SCAN-D4": 65.0, "LC-ωPBE-D3(BJ)": 85.4, "ωB97M-V in C-PCM": 69.3}], "agreement": {"margin": 4.0, "all methods": {"on_each_member's_sign": {"agree": 2, "disagree": 0}, "on_each_pair's_order": {"agree": 1, "disagree": 0}}, "PBE0-D3(BJ) against ωB97M-V": {"on_each_member's_sign": {"agree": 2, "disagree": 0}, "on_each_pair's_order": {"agree": 1, "disagree": 0}, "mean_difference": 7.55, "mean_absolute_difference_as_percent_of_the_mean_size": 9.2, "mean_absolute_difference_in_changes_between_members_as_percent_of_their_mean_size": 21.3}, "r²SCAN-D4 against ωB97M-V": {"on_each_member's_sign": {"agree": 2, "disagree": 0}, "on_each_pair's_order": {"agree": 1, "disagree": 0}, "mean_difference": 3.75, "mean_absolute_difference_as_percent_of_the_mean_size": 4.6, "mean_absolute_difference_in_changes_between_members_as_percent_of_their_mean_size": 6.4}, "LC-ωPBE-D3(BJ) against ωB97M-V": {"on_each_member's_sign": {"agree": 2, "disagree": 0}, "on_each_pair's_order": {"agree": 1, "disagree": 0}, "mean_difference": 17.9, "mean_absolute_difference_as_percent_of_the_mean_size": 21.8, "mean_absolute_difference_in_changes_between_members_as_percent_of_their_mean_size": 25.6}, "ωB97M-V in C-PCM against ωB97M-V": {"on_each_member's_sign": {"agree": 2, "disagree": 0}, "on_each_pair's_order": {"agree": 1, "disagree": 0}, "mean_difference": 5.2, "mean_absolute_difference_as_percent_of_the_mean_size": 6.3, "mean_absolute_difference_in_changes_between_members_as_percent_of_their_mean_size": 8.2}}}, {"quantity": "the path's highest free energy above the separate reactants at 25 °C, in kJ/mol", "methods_and_checks": ["Each cluster is a free molecule, whose name gives the bond that breaks after a dash, or as atoms 1 and 2 of its SMILES, and one step's rate isn't a film's etch rate. The functionals' values are def2-TZVPD single points by PySCF 2.15.1, in SMD water unless another continuum is named, on B3LYP-D4's structures, which a learned potential proposed, and with B3LYP-D4's vibrations. Any CCSD(T) is Psi4 1.11's DLPNO, with MP2's correction to the basis limit and ωB97M-V's solvation. The separate reactants are the cluster alone, and the etchant with its waters, each at 1 mol/L but for water, which is pure. Every method's barrier is along the path whose top is the lowest found by ωB97M-V, though it may start from a minimum beside that path, and every method's highest free energy is on that same path, which needn't be the lowest by the other methods. These calculations missed their check against measurements. ωB97M-V's barriers are 13 kJ/mol (17%) off on average for molecules in water, and order 49 of 53 clearly different pairs rightly, but its differences are about as far off as the measured ones are large. Against films' etch rates it's 27 kJ/mol (30%) off for Si, Ge and their compounds, and 44 (54%) too low for metals' oxides. It orders only 24 of 35 clear pairs of films rightly, and wrongly makes nitride faster than silica in dilute HF, and Ge slower than Si in H₂O₂.", "The etchant's parts start together, and the cost of bringing them together from a dilute bath is left out."], "members": [{"member": "SiH₂(SiH₃)–SiH₃", "ωB97M-V": 101.5, "PBE0-D3(BJ)": 104.9, "r²SCAN-D4": 106.5, "LC-ωPBE-D3(BJ)": 114.4, "CCSD(T)": 108.9, "ωB97M-V in C-PCM": 105.1}, {"member": "Si(SiH₃)F₂–SiH₃", "ωB97M-V": 62.5, "PBE0-D3(BJ)": 74.2, "r²SCAN-D4": 63.2, "LC-ωPBE-D3(BJ)": 85.4, "ωB97M-V in C-PCM": 69.3}], "agreement": {"margin": 4.0, "all methods": {"on_each_member's_sign": {"agree": 2, "disagree": 0}, "on_each_pair's_order": {"agree": 1, "disagree": 0}}, "PBE0-D3(BJ) against ωB97M-V": {"on_each_member's_sign": {"agree": 2, "disagree": 0}, "on_each_pair's_order": {"agree": 1, "disagree": 0}, "mean_difference": 7.55, "mean_absolute_difference_as_percent_of_the_mean_size": 9.2, "mean_absolute_difference_in_changes_between_members_as_percent_of_their_mean_size": 21.3}, "r²SCAN-D4 against ωB97M-V": {"on_each_member's_sign": {"agree": 2, "disagree": 0}, "on_each_pair's_order": {"agree": 1, "disagree": 0}, "mean_difference": 2.85, "mean_absolute_difference_as_percent_of_the_mean_size": 3.5, "mean_absolute_difference_in_changes_between_members_as_percent_of_their_mean_size": 11.0}, "LC-ωPBE-D3(BJ) against ωB97M-V": {"on_each_member's_sign": {"agree": 2, "disagree": 0}, "on_each_pair's_order": {"agree": 1, "disagree": 0}, "mean_difference": 17.9, "mean_absolute_difference_as_percent_of_the_mean_size": 21.8, "mean_absolute_difference_in_changes_between_members_as_percent_of_their_mean_size": 25.6}, "ωB97M-V in C-PCM against ωB97M-V": {"on_each_member's_sign": {"agree": 2, "disagree": 0}, "on_each_pair's_order": {"agree": 1, "disagree": 0}, "mean_difference": 5.2, "mean_absolute_difference_as_percent_of_the_mean_size": 6.3, "mean_absolute_difference_in_changes_between_members_as_percent_of_their_mean_size": 8.2}}}]}